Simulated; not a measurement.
{"formula": "CaLa3VO8", "space_group": "Cmcm", "property": "band gap", "method": {"name": "HSE06, without phonons or spin–orbit coupling, but for the values that name the coupling", "program": "dft", "known_error": "In our tests on 25 oxides of early transition metals to which it gave 2 to 4 eV, HSE06 missed the measured gap, mostly an edge of absorption, by 0.4 eV on average, and was usually too wide."}, "notes": ["HSE06's band edges were sought on its k-mesh, at points where the ground state's bands lie at or near their edges, and where its own levels pointed to a narrower gap. So a place that symmetry doesn't fix is usually taken from those bands, and is only rough.", "Coordinates of k are in the reciprocal axes of the conventional cell."], "values": {"band_gap_eV": 3.95, "gap_type": "indirect, but nearly direct", "valence_top_at": "near k = (0, 1, 0.23)", "conduction_bottom_at": "Γ", "least_direct_gap_eV": 3.97, "least_direct_gap_at": "zone-boundary point k = (0, 1, 0)", "band_gap_with_spin_orbit_eV": 3.94}, "structure": {"cell": {"a": 5.937, "b": 18.088, "c": 7.614}, "sites": [["Ca", "4c", 0, 0.2139, 0.25], ["La", "4c", 0, 0.0158, 0.25], ["La", "8f", 0, 0.3954, 0.5136], ["V", "4c", 0, 0.8028, 0.25], ["O", "8e", 0.2573, 0, 0], ["O", "8f", 0, 0.2485, 0.5626], ["O", "8g", 0.2439, 0.8554, 0.25], ["O", "8g", 0.2453, 0.1221, 0.25]], "relaxed_in": "r²SCAN", "starting_structure": "a guess, made by putting other elements into another crystal's structure, and relaxing or resizing it with learned potentials"}, "ground_state": {"method": "r²SCAN", "program": "dft", "energy_above_hull_meV_per_atom": 0, "band_gap_eV": 2.83, "magnetic_order": "none"}, "notes_on_the_results": {"notes": ["The gap with spin–orbit coupling is HSE06's, less the 0.01 eV that the coupling takes from the gap in r²SCAN on this structure."]}, "run_times": {"this_property": ["HSE06 single point with band energies (26 atoms, 36 k-points, bands at 6 k-points): 40 s on 16 vCPUs (AMD EPYC).", "r²SCAN+SOC single point with band energies (26 atoms, 24 k-points, with a search for the band edges over many further k-points): 27 s on 16 vCPUs (AMD EPYC).", "Together these used 18 vCPU-minutes.", "Of these, the runs added for a study of the band edges with spin–orbit coupling (methods run: r²SCAN+SOC) used 7.2 vCPU-minutes.", "A calculation may also rest on runs that weren't added for it."]}}